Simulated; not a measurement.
{"material": "amorphous Al₄₇Si₄₆La₇ oxide", "family": "silicate, aluminate and oxynitride glasses", "design": {"Al": 47, "Mg": 0, "Sr": 0, "La": 7, "Y": 0, "Sc": 0, "Ta": 0, "Ti": 0, "nitrogen": 0}, "nominal_atomic_percent": {"Al": 17.22, "Si": 16.85, "La": 2.56, "O": 63.37}, "method": "One small cell of this glass, which a learned potential quenched from the melt. r²SCAN in the DFT code relaxed the atoms without spin, in a cell whose volume the potential had set, and HSE06 was run on the result. A gap lies between a cell's highest filled and lowest empty levels at Γ, so tail and defect states count. The formation energy is from the elements' crystals and O₂ and N₂ molecules, with no correction. The quench is many orders of magnitude faster than any real melt's, and the glass has no hydrogen or pores, so a deposited film may be denser or lighter. This composition may crystallise or unmix when it is really melted.", "check_against_measurements": "None of these values has been checked against measurements.", "atoms_in_the_cell": {"Al": 14, "La": 2, "O": 52, "Si": 14}, "shows_crystalline_order": false, "formation_energy_ev_per_atom": -3.049, "r2scan_gap_ev": 4.039, "hse06_gap_ev": 5.533, "relaxation": {"converged": true, "steps": 10, "energy_change_ev": -0.117, "largest_force_left_ev_per_angstrom": 0.051}, "structure_from_the_learned_potential": {"cubic_cell_side_angstrom": 10.406, "positions_angstrom": {"Al": [[9.455, 2.395, 9.79], [0.865, 1.58, 2.131], [0.338, 6.218, 7.551], [2.682, 6.387, 9.671], [3.17, 3.786, 3.334], [7.28, 7.63, 0.387], [7.218, 10.086, 8.746], [6.277, 0.497, 4.0], [8.657, 9.588, 3.744], [2.091, 9.06, 1.022], [8.187, 5.999, 5.602], [0.042, 8.076, 9.676], [3.647, 6.931, 6.88], [9.746, 5.113, 0.033]], "La": [[1.412, 9.184, 4.311], [4.671, 1.34, 10.329]], "O": [[7.999, 0.853, 4.289], [2.328, 0.344, 5.378], [8.755, 8.493, 10.395], [0.132, 8.588, 7.936], [9.623, 8.054, 3.32], [0.435, 3.716, 10.293], [8.833, 10.154, 2.088], [9.406, 7.021, 6.484], [9.571, 9.445, 5.408], [6.22, 3.365, 0.882], [4.894, 3.73, 3.05], [7.972, 9.189, 7.498], [0.041, 4.653, 6.931], [7.036, 5.978, 10.39], [2.587, 8.029, 2.582], [4.237, 8.357, 7.834], [8.304, 0.593, 9.868], [3.652, 1.753, 7.097], [1.107, 2.295, 6.594], [5.902, 0.818, 8.2], [4.295, 6.972, 9.993], [10.172, 2.015, 3.386], [2.719, 4.882, 0.073], [8.429, 3.888, 10.144], [2.152, 6.435, 7.869], [8.915, 5.608, 4.049], [1.761, 0.062, 2.213], [9.466, 2.414, 8.091], [2.746, 2.252, 10.081], [5.493, 0.67, 5.496], [9.655, 5.959, 1.518], [1.65, 7.596, 10.395], [7.372, 5.103, 6.822], [6.939, 7.052, 4.974], [5.983, 4.081, 8.862], [2.835, 2.851, 4.719], [6.776, 9.227, 3.653], [4.959, 7.235, 3.166], [3.152, 7.411, 5.16], [0.437, 9.594, 0.185], [7.618, 3.14, 3.229], [7.433, 7.186, 2.283], [4.718, 5.539, 6.952], [2.859, 5.477, 3.364], [3.653, 9.529, 10.363], [5.794, 1.338, 2.503], [9.084, 2.944, 5.53], [2.016, 3.059, 1.981], [5.828, 3.036, 6.575], [6.178, 8.864, 9.808], [10.078, 6.308, 9.211], [10.143, 1.452, 0.721]], "Si": [[9.364, 10.255, 0.591], [6.164, 2.959, 2.502], [6.856, 4.415, 10.16], [8.774, 2.301, 4.098], [9.038, 6.621, 2.828], [9.33, 8.668, 6.835], [10.124, 3.091, 6.8], [2.008, 3.502, 0.341], [4.539, 8.437, 9.425], [3.398, 6.953, 3.557], [6.437, 7.617, 3.598], [2.484, 1.844, 5.91], [5.945, 4.526, 7.243], [5.248, 1.546, 6.807]]}}, "structure_relaxed_by_dft": {"cubic_cell_side_angstrom": 10.406, "positions_angstrom": {"Al": [[9.445, 2.378, 9.79], [0.851, 1.593, 2.137], [0.346, 6.195, 7.552], [2.668, 6.401, 9.683], [3.182, 3.832, 3.361], [7.293, 7.609, 0.388], [7.222, 10.047, 8.734], [6.294, 0.482, 3.994], [8.671, 9.551, 3.745], [2.074, 9.096, 1.033], [8.182, 5.977, 5.604], [0.039, 8.09, 9.67], [3.655, 6.934, 6.875], [9.723, 5.114, 0.017]], "La": [[1.447, 9.252, 4.384], [4.613, 1.401, 10.216]], "O": [[8.016, 0.83, 4.295], [2.485, 0.451, 5.246], [8.751, 8.486, 10.384], [0.133, 8.585, 7.924], [9.625, 8.019, 3.329], [0.416, 3.713, 10.291], [8.832, 10.123, 2.088], [9.424, 7.0, 6.465], [9.581, 9.431, 5.414], [6.217, 3.36, 0.881], [4.897, 3.717, 3.037], [7.954, 9.143, 7.484], [0.072, 4.614, 6.966], [7.038, 5.967, 10.358], [2.569, 8.08, 2.604], [4.242, 8.351, 7.848], [8.296, 0.572, 9.857], [3.686, 1.758, 7.134], [1.107, 2.232, 6.585], [5.928, 0.816, 8.187], [4.277, 6.985, 10.036], [10.195, 1.986, 3.432], [2.698, 4.898, 0.097], [8.414, 3.876, 10.119], [2.164, 6.443, 7.874], [8.897, 5.57, 4.045], [1.747, 0.083, 2.209], [9.469, 2.369, 8.092], [2.686, 2.271, 10.069], [5.494, 0.673, 5.483], [9.631, 5.944, 1.511], [1.644, 7.624, 0.005], [7.387, 5.1, 6.856], [6.917, 7.016, 4.964], [5.947, 4.059, 8.863], [2.885, 3.015, 4.826], [6.782, 9.207, 3.66], [4.94, 7.261, 3.158], [3.139, 7.418, 5.154], [0.423, 9.623, 0.155], [7.614, 3.115, 3.238], [7.414, 7.167, 2.276], [4.731, 5.546, 6.955], [2.848, 5.517, 3.31], [3.662, 9.565, 10.35], [5.805, 1.321, 2.499], [9.074, 2.93, 5.551], [2.006, 3.069, 1.998], [5.844, 3.043, 6.55], [6.176, 8.839, 9.81], [10.101, 6.312, 9.213], [10.104, 1.461, 0.749]], "Si": [[9.354, 10.254, 0.589], [6.163, 2.933, 2.502], [6.845, 4.396, 10.152], [8.777, 2.283, 4.111], [9.033, 6.6, 2.835], [9.33, 8.645, 6.829], [10.138, 3.055, 6.802], [1.98, 3.531, 0.369], [4.532, 8.436, 9.437], [3.372, 6.989, 3.538], [6.426, 7.605, 3.594], [2.535, 1.904, 5.922], [5.945, 4.524, 7.239], [5.273, 1.549, 6.795]]}}, "run_times": ["a learned potential's quench at 7 K/ps in LAMMPS, 4 melts to a run, 4 runs (399 to 401 atoms): 4,116 to 4,757 s each on 4 vCPUs (AMD EPYC).", "a learned potential's quench of 6 small cells in LAMMPS (82 atoms): 226 s on 4 vCPUs (AMD EPYC).", "r²SCAN relaxation, 6 runs (79 to 82 atoms): 27 to 59 s each on 16 vCPUs (AMD EPYC).", "r²SCAN single point, 6 runs (79 to 82 atoms): 5 to 7 s each on 16 vCPUs (AMD EPYC).", "HSE06 single point, 6 runs (79 to 82 atoms): 12 to 22 s each on 16 vCPUs (AMD EPYC)."]}